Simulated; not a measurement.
{"material": "R-3m CaCN₂(11-20) on I4₁/amd GdVO₄(100)", "family": "junctions of semiconductors and insulators", "design": {"substrate": "GdVO4", "film": "CaCN2", "fit": 1}, "method": "One abrupt interface between two stoichiometric slabs in vacuum, at 0 K, with the film strained to the substrate. Indices are on the axes of each space group's standard setting. Each crystal was relaxed beforehand in r²SCAN+rVV10 in VASP. The learned potential PET-MAD ranked its faces and endings, and with D3 chose the arrangement, and but for magnetic metals and some other magnets set the film's thinning and inner displacements and each slab's far face, which DFT holds as they are. r²SCAN+rVV10 in our DFT code (PAW, 480 eV, dipole correction) relaxed up to 6 Å on each side of the interface, and the same atoms of each slab alone, for up to three pairs of endings. The values are those of the pair with the highest work of separation less the cost of its two cuts, which is the potential's less what the bare slabs gain in DFT. Band edges are those of the unstrained bulk crystals in HSE06, plus any spin–orbit shift from r²SCAN in VASP, lined up by the atoms' potentials in each slab's middle, and followed to the interface along any field there.", "check_against_measurements": {"summary": "The valence offsets were compared with published measurements on 103 pairs, whatever face was measured, and the conduction offsets on 40, many of them derived from measured gaps. They were 0.91 and 0.93 eV off (root mean square). Half of the valence offsets were within 0.38 eV, but 19 missed by over 1 eV, and the worst by 3.9 eV. Sorted afterwards, those with a face that is said to be made neutral by a partly filled plane, or with a warning of a field, did no better than predicting no change, and those with a gap of over 6 eV were about 1.2 eV off. The work and the dipole are unchecked. About a fifth of the library was added after this comparison: most of its magnets, ordered alloys and semimetals, every crystal of over 24 atoms, and those with Pr, Nd or a noble gas.", "properties": {"valence offset": {"bar": "missed, with a mean error in a change of 0.92 eV, against a bar of 0.35 and 1.76 for predicting no change", "least_change_taken_as_resolved": "0.95 eV"}, "conduction offset": {"bar": "missed, with a mean error in a change of 0.70 eV, against a bar of 0.35 and 1.42 for predicting no change", "least_change_taken_as_resolved": "0.95 eV"}}}, "known_limit": "Where our DFT code holds a lanthanide's 4f shell in the core, it uses pslibrary's PAW files with an added f projector. That projector was set by agreement with VASP, so a repeat in VASP isn't wholly independent. Our DFT code often warns that a k-mesh, which is shifted off Γ, lacks the crystal's symmetry. For 107 bulk crystals with that warning, the HSE06 gaps were within 0.1 eV of VASP's. Its effect on the slabs is untested.", "warnings": ["The 4f electrons of Gd are held in the core, as for a trivalent atom, by pslibrary's PAW files with an added f projector that was set by agreement with VASP.", "Nothing tests how far the two crystals would react in time, or whether this interface could be grown. Other faces, endings or oxygen contents can give very different values."], "caution": "Some of these results are doubtful; see the notes after them.", "substrate": {"formula": "GdVO4", "space_group": "I4_1/amd", "lattice_lengths_A": [7.159, 7.159, 6.317], "face": "(100)", "cells_in_the_ending": 1, "outer_planes_before_relaxing": "O₂, Gd₂V₂O₄ at 1.3 Å, O₂ at 2.6 Å", "on_the_relaxed_bare_face": "each element's outermost atom lies at a depth of 0.0 Å for O, 1.2 Å for V and 1.3 Å for Gd", "hse06_gap_eV": 4.46, "r2scan_rvv10_gap_without_spin_orbit_coupling_eV": 3.31, "spin_orbit_coupling_included": true, "bare_ionisation_energy_eV": 8.59, "bare_electron_affinity_eV": 4.13}, "film": {"formula": "CaCN2", "space_group": "R-3m", "lattice_lengths_A": [3.667, 3.667, 14.834], "face": "(11-20)", "cells_in_the_ending": 1, "outer_planes_before_relaxing": "CaCN₂, CaCN₂ at 1.8 Å", "on_the_relaxed_bare_face": "each element's outermost atom lies at a depth of 0.0 Å for C, 0.0 Å for N and 0.1 Å for Ca", "note": "The lattice lengths are the unstrained crystal's, and the bare levels the strained film's.", "hse06_gap_eV": 4.85, "r2scan_rvv10_gap_without_spin_orbit_coupling_eV": 3.92, "spin_orbit_coupling_included": false, "bare_ionisation_energy_eV": 5.22, "bare_electron_affinity_eV": 0.37}, "fit": "3 cells of CaCN₂(11-20) on 2 of GdVO₄(100), with [1-100] along [001], in 90.4 Å² and 264 atoms; the film is strained by −0.5% and −3.5% in the plane and +1.8% along its normal", "values": {"valence_offset_eV": 2.54, "conduction_offset_eV": 2.93, "work_of_separation_J_per_m2": 0.83, "shortest_distance_across_A": 2.34, "interface_dipole_eV": -0.83, "alignment": "staggered (type II), with the lower conduction edge in GdVO₄ and the higher valence edge in CaCN₂"}, "standard_errors": {}, "definitions": {"valence_offset_eV": "The film's valence edge less the substrate's.", "conduction_offset_eV": "The film's conduction edge less the substrate's.", "work_of_separation_J_per_m2": "The energy to part the interface into two relaxed slabs, with the film still strained.", "shortest_distance_across_A": "The shortest distance between an atom of the substrate and one of the film.", "interface_dipole_eV": "How far joining raises the film's levels against the substrate's, from where a common vacuum level puts them."}, "search": ["the learned potential PET-MAD, with D3's dispersion, relaxed 32 placings, and has a work of separation of 0.84 J/m² for this one", "GdVO₄ ends, before relaxing and in one cell of its face, in O₂, Gd₂V₂O₄ at 1.3 Å, O₂ at 2.6 Å", "CaCN₂ ends, before relaxing and in one cell of its face, in CaCN₂, CaCN₂ at 1.8 Å", "the potential has no spin, and was given Y in place of Gd"], "other_endings": [], "bonding": "shortest distance across 2.34 Å (Ca–O, the film's atom first); contacts within 1.17 times their covalent radii and 0.7 Å of both atoms' shortest: Ca–O 5.5 per nm² at 2.34–2.83 Å, N–Gd 3.3 per nm² at 2.39–2.59 Å, C–Gd 2.2 per nm² at 3.07–3.15 Å", "structure": {"cell_A": [[6.317, 0.0, 0.0], [0.0, 14.318, 0.0], [0.0, 0.0, 51.84]], "symbols": "O O Gd Gd V V O O O O O O O O Gd Gd V V O O O O O O O O Gd Gd V V O O O O O O O O Gd Gd V V O O O O O O O O Gd Gd V V O O O O O O O O Gd Gd V V O O O O O O O O Gd Gd V V O O O O O O O O Gd Gd V V O O O O O O O O Gd Gd V V O O O O O O O O Gd Gd V V O O O O O O O O Gd Gd V V O O O O O O O O Gd Gd V V O O O O O O Ca C N N Ca C N N Ca C N N Ca C N N Ca C N N Ca C N N Ca C N N Ca C N N Ca C N N Ca C N N Ca C N N Ca C N N Ca C N N Ca C N N Ca C N N Ca C N N Ca C N N Ca C N N Ca C N N Ca C N N Ca C N N Ca C N N Ca C N N Ca C N N Ca C N N Ca C N N Ca C N N Ca C N N Ca C N N Ca C N N", "substrate_atoms": 144, "positions_from_the_learned_potential_A": [[5.16, 3.58, 6.52], [5.9, 0.0, 6.52], [1.53, 14.31, 7.84], [3.21, 3.58, 7.84], [0.0, 3.58, 7.7], [4.74, 14.32, 7.71], [1.14, 2.27, 7.65], [3.6, 1.3, 7.65], [1.14, 4.88, 7.65], [3.6, 5.85, 7.65], [5.81, 14.31, 9.08], [5.25, 3.58, 9.08], [2.05, 14.31, 10.0], [2.69, 3.58, 10.0], [4.74, 3.58, 11.29], [6.31, 14.32, 11.3], [3.17, 14.32, 11.31], [1.57, 3.58, 11.31], [4.25, 5.84, 11.32], [0.48, 4.89, 11.32], [4.25, 1.31, 11.32], [0.49, 2.26, 11.32], [2.67, 3.58, 12.61], [2.07, 7.16, 12.61], [5.22, 3.58, 13.55], [5.83, 0.0, 13.55], [1.58, 0.0, 14.87], [3.16, 3.58, 14.87], [0.0, 3.58, 14.87], [4.74, 0.0, 14.87], [1.09, 2.26, 14.87], [3.65, 1.32, 14.87], [1.09, 4.9, 14.87], [3.65, 5.84, 14.87], [5.83, 0.0, 16.19], [5.22, 3.58, 16.19], [2.07, 0.0, 17.13], [2.67, 3.58, 17.13], [4.74, 3.58, 18.45], [0.0, 0.0, 18.45], [3.16, 0.0, 18.45], [1.58, 3.58, 18.45], [4.25, 5.84, 18.45], [0.49, 4.9, 18.45], [4.25, 1.32, 18.45], [0.49, 2.26, 18.45], [2.67, 3.58, 19.77], [2.07, 7.16, 19.77], [5.22, 3.58, 20.71], [5.83, 0.0, 20.71], [1.58, 0.01, 21.99], [3.19, 3.58, 21.99], [0.02, 3.59, 22.02], [4.75, 14.3, 22.04], [1.11, 2.27, 22.03], [3.66, 1.3, 22.04], [1.11, 4.9, 22.01], [3.64, 5.86, 22.03], [5.84, 14.27, 23.36], [5.25, 3.63, 23.33], [2.09, 14.22, 24.21], [2.72, 3.65, 24.2], [4.75, 3.63, 25.6], [0.09, 0.06, 25.65], [3.24, 0.09, 25.46], [1.6, 3.59, 25.48], [4.2, 5.88, 25.46], [0.47, 4.9, 25.63], [4.32, 1.4, 25.35], [0.53, 2.27, 25.41], [2.65, 3.63, 26.8], [2.01, 7.05, 26.85], [5.16, 10.73, 6.52], [5.9, 7.16, 6.52], [1.53, 7.16, 7.84], [3.21, 10.73, 7.84], [0.0, 10.74, 7.7], [4.74, 7.16, 7.71], [1.14, 9.43, 7.65], [3.6, 8.46, 7.65], [1.14, 12.04, 7.65], [3.6, 13.01, 7.65], [5.81, 7.15, 9.08], [5.25, 10.74, 9.08], [2.05, 7.15, 10.0], [2.69, 10.74, 10.0], [4.74, 10.74, 11.29], [6.31, 7.16, 11.3], [3.17, 7.16, 11.31], [1.57, 10.74, 11.31], [4.25, 13.0, 11.32], [0.48, 12.05, 11.32], [4.25, 8.47, 11.32], [0.49, 9.42, 11.32], [2.67, 10.74, 12.61], [2.07, 14.32, 12.61], [5.22, 10.74, 13.55], [5.83, 7.16, 13.55], [1.58, 7.16, 14.87], [3.16, 10.74, 14.87], [0.0, 10.74, 14.87], [4.74, 7.16, 14.87], [1.09, 9.42, 14.87], [3.65, 8.47, 14.87], [1.09, 12.05, 14.87], [3.65, 13.0, 14.87], [5.83, 7.16, 16.19], [5.22, 10.74, 16.19], [2.07, 7.16, 17.13], [2.67, 10.74, 17.13], [4.74, 10.74, 18.45], [0.0, 7.16, 18.45], [3.16, 7.16, 18.45], [1.58, 10.74, 18.45], [4.25, 13.0, 18.45], [0.49, 12.05, 18.45], [4.25, 8.47, 18.45], [0.49, 9.42, 18.45], [2.67, 10.74, 19.77], [2.07, 14.32, 19.77], [5.22, 10.74, 20.71], [5.83, 7.16, 20.71], [1.57, 7.16, 22.0], [3.14, 10.74, 21.98], [0.01, 10.74, 21.99], [4.72, 7.18, 22.01], [1.08, 9.43, 21.97], [3.63, 8.48, 21.99], [1.1, 12.05, 21.99], [3.65, 12.99, 22.02], [5.83, 7.21, 23.32], [5.2, 10.72, 23.3], [2.01, 7.3, 24.26], [2.57, 10.64, 24.23], [4.7, 10.79, 25.4], [6.28, 7.15, 25.53], [3.11, 7.2, 25.57], [1.6, 10.76, 25.65], [4.35, 13.1, 25.82], [0.5, 12.08, 25.59], [4.23, 8.53, 25.68], [0.41, 9.49, 26.05], [2.87, 10.95, 26.72], [2.21, 0.27, 26.77], [4.77, 4.11, 45.13], [2.67, 1.71, 45.32], [2.82, 2.92, 45.3], [2.51, 0.49, 45.31], [1.61, 4.1, 43.53], [5.81, 1.71, 43.37], [5.81, 2.93, 43.39], [5.82, 0.49, 43.38], [4.76, 4.1, 41.51], [2.66, 1.71, 41.58], [2.64, 2.93, 41.58], [2.67, 0.48, 41.57], [1.6, 4.1, 39.67], [5.82, 1.71, 39.67], [5.86, 2.93, 39.67], [5.77, 0.48, 39.67], [4.76, 4.1, 37.8], [2.66, 1.71, 37.8], [2.71, 2.93, 37.8], [2.61, 0.48, 37.8], [1.6, 4.1, 35.94], [5.82, 1.71, 35.94], [5.86, 2.93, 35.94], [5.77, 0.48, 35.94], [4.76, 4.1, 34.07], [2.66, 1.71, 34.07], [2.71, 2.93, 34.07], [2.61, 0.48, 34.07], [1.58, 4.07, 32.16], [5.73, 1.73, 32.17], [5.73, 2.95, 32.11], [5.73, 0.51, 32.22], [4.68, 4.18, 30.22], [2.57, 1.94, 30.14], [2.52, 3.16, 30.05], [2.63, 0.71, 30.28], [3.52, 13.67, 28.47], [5.6, 1.95, 28.05], [5.53, 3.18, 27.99], [5.65, 0.71, 28.06], [2.66, 8.88, 45.13], [0.56, 6.48, 45.32], [0.72, 7.7, 45.3], [0.4, 5.27, 45.31], [5.82, 8.87, 43.53], [3.71, 6.49, 43.37], [3.71, 7.71, 43.39], [3.71, 5.27, 43.38], [2.66, 8.87, 41.51], [0.55, 6.48, 41.58], [0.54, 7.71, 41.58], [0.57, 5.26, 41.57], [5.81, 8.87, 39.67], [3.71, 6.48, 39.67], [3.76, 7.7, 39.67], [3.66, 5.26, 39.67], [2.65, 8.87, 37.8], [0.55, 6.48, 37.8], [0.6, 7.7, 37.8], [0.5, 5.26, 37.8], [5.81, 8.87, 35.94], [3.71, 6.48, 35.94], [3.76, 7.7, 35.94], [3.66, 5.26, 35.94], [2.65, 8.87, 34.07], [0.55, 6.48, 34.07], [0.6, 7.7, 34.07], [0.5, 5.26, 34.07], [5.91, 8.98, 32.24], [3.79, 6.44, 32.29], [3.89, 7.66, 32.35], [3.68, 5.23, 32.24], [2.88, 8.66, 30.45], [0.55, 6.52, 30.5], [0.68, 7.74, 30.52], [0.45, 5.31, 30.44], [1.58, 5.02, 28.34], [4.65, 6.47, 28.44], [5.67, 6.76, 27.8], [3.67, 6.21, 29.13], [0.55, 13.65, 45.13], [4.77, 11.25, 45.32], [4.93, 12.47, 45.3], [4.62, 10.04, 45.31], [3.71, 13.64, 43.53], [1.6, 11.26, 43.37], [1.6, 12.48, 43.39], [1.61, 10.04, 43.38], [0.55, 13.64, 41.51], [4.76, 11.25, 41.58], [4.75, 12.48, 41.58], [4.78, 10.03, 41.57], [3.71, 13.64, 39.67], [1.61, 11.25, 39.67], [1.65, 12.47, 39.67], [1.55, 10.03, 39.67], [0.55, 13.64, 37.8], [4.76, 11.25, 37.8], [4.81, 12.47, 37.8], [4.71, 10.03, 37.8], [3.71, 13.64, 35.94], [1.61, 11.25, 35.94], [1.65, 12.47, 35.94], [1.55, 10.03, 35.94], [0.55, 13.64, 34.07], [4.76, 11.25, 34.07], [4.81, 12.47, 34.07], [4.71, 10.03, 34.07], [3.63, 13.66, 32.13], [1.64, 11.3, 32.16], [1.51, 12.52, 32.1], [1.76, 10.08, 32.26], [0.42, 13.87, 30.21], [4.79, 11.23, 30.19], [4.68, 12.45, 30.21], [4.9, 10.01, 30.18], [0.01, 8.92, 28.55], [1.66, 11.32, 28.96], [1.51, 12.51, 28.76], [1.8, 10.12, 29.12]], "relaxed_positions_A": [[5.16, 3.58, 6.52], [5.9, 0.0, 6.52], [1.53, 14.31, 7.84], [3.21, 3.58, 7.84], [0.0, 3.58, 7.7], [4.74, 14.32, 7.71], [1.14, 2.27, 7.65], [3.6, 1.3, 7.65], [1.14, 4.88, 7.65], [3.6, 5.85, 7.65], [5.81, 14.31, 9.08], [5.25, 3.58, 9.08], [2.05, 14.31, 10.0], [2.69, 3.58, 10.0], [4.74, 3.58, 11.29], [6.31, 14.32, 11.3], [3.17, 14.32, 11.31], [1.57, 3.58, 11.31], [4.25, 5.84, 11.32], [0.48, 4.89, 11.32], [4.25, 1.31, 11.32], [0.49, 2.26, 11.32], [2.67, 3.58, 12.61], [2.07, 7.16, 12.61], [5.22, 3.58, 13.55], [5.83, 0.0, 13.55], [1.58, 0.0, 14.87], [3.16, 3.58, 14.87], [0.0, 3.58, 14.87], [4.74, 0.0, 14.87], [1.09, 2.26, 14.87], [3.65, 1.32, 14.87], [1.09, 4.9, 14.87], [3.65, 5.84, 14.87], [5.83, 0.0, 16.19], [5.22, 3.58, 16.19], [2.07, 0.0, 17.13], [2.67, 3.58, 17.13], [4.74, 3.58, 18.45], [0.0, 0.0, 18.45], [3.16, 0.0, 18.45], [1.58, 3.58, 18.45], [4.25, 5.84, 18.45], [0.49, 4.9, 18.45], [4.25, 1.32, 18.45], [0.49, 2.26, 18.45], [2.67, 3.58, 19.77], [2.07, 7.16, 19.77], [5.22, 3.58, 20.71], [5.83, 0.0, 20.71], [1.59, 0.01, 22.03], [3.18, 3.58, 22.02], [0.01, 3.59, 22.03], [4.76, 14.3, 22.05], [1.1, 2.27, 22.04], [3.67, 1.3, 22.06], [1.1, 4.9, 22.02], [3.65, 5.86, 22.04], [5.84, 14.27, 23.38], [5.26, 3.62, 23.35], [2.1, 14.21, 24.27], [2.73, 3.65, 24.25], [4.77, 3.64, 25.68], [0.09, 0.06, 25.75], [3.25, 0.11, 25.52], [1.61, 3.6, 25.53], [4.2, 5.89, 25.46], [0.5, 4.91, 25.67], [4.33, 1.4, 25.38], [0.54, 2.28, 25.46], [2.65, 3.63, 26.87], [2.02, 7.04, 26.89], [5.16, 10.73, 6.52], [5.9, 7.16, 6.52], [1.53, 7.16, 7.84], [3.21, 10.73, 7.84], [0.0, 10.74, 7.7], [4.74, 7.16, 7.71], [1.14, 9.43, 7.65], [3.6, 8.46, 7.65], [1.14, 12.04, 7.65], [3.6, 13.01, 7.65], [5.81, 7.15, 9.08], [5.25, 10.74, 9.08], [2.05, 7.15, 10.0], [2.69, 10.74, 10.0], [4.74, 10.74, 11.29], [6.31, 7.16, 11.3], [3.17, 7.16, 11.31], [1.57, 10.74, 11.31], [4.25, 13.0, 11.32], [0.48, 12.05, 11.32], [4.25, 8.47, 11.32], [0.49, 9.42, 11.32], [2.67, 10.74, 12.61], [2.07, 14.32, 12.61], [5.22, 10.74, 13.55], [5.83, 7.16, 13.55], [1.58, 7.16, 14.87], [3.16, 10.74, 14.87], [0.0, 10.74, 14.87], [4.74, 7.16, 14.87], [1.09, 9.42, 14.87], [3.65, 8.47, 14.87], [1.09, 12.05, 14.87], [3.65, 13.0, 14.87], [5.83, 7.16, 16.19], [5.22, 10.74, 16.19], [2.07, 7.16, 17.13], [2.67, 10.74, 17.13], [4.74, 10.74, 18.45], [0.0, 7.16, 18.45], [3.16, 7.16, 18.45], [1.58, 10.74, 18.45], [4.25, 13.0, 18.45], [0.49, 12.05, 18.45], [4.25, 8.47, 18.45], [0.49, 9.42, 18.45], [2.67, 10.74, 19.77], [2.07, 14.32, 19.77], [5.22, 10.74, 20.71], [5.83, 7.16, 20.71], [1.58, 7.16, 22.04], [3.14, 10.74, 22.02], [0.0, 10.74, 22.01], [4.73, 7.17, 22.02], [1.08, 9.43, 21.98], [3.64, 8.48, 21.99], [1.09, 12.05, 22.0], [3.66, 12.99, 22.04], [5.82, 7.21, 23.33], [5.2, 10.72, 23.32], [2.03, 7.34, 24.3], [2.58, 10.62, 24.27], [4.74, 10.8, 25.48], [6.29, 7.17, 25.58], [3.12, 7.21, 25.63], [1.62, 10.76, 25.69], [4.35, 13.12, 25.9], [0.51, 12.07, 25.6], [4.24, 8.54, 25.75], [0.43, 9.5, 26.1], [2.87, 10.98, 26.77], [2.23, 0.32, 26.83], [4.75, 4.1, 45.13], [2.65, 1.7, 45.33], [2.81, 2.91, 45.31], [2.49, 0.48, 45.32], [1.59, 4.09, 43.53], [5.8, 1.7, 43.38], [5.8, 2.92, 43.39], [5.8, 0.48, 43.39], [4.75, 4.08, 41.51], [2.64, 1.7, 41.59], [2.62, 2.92, 41.59], [2.66, 0.47, 41.58], [1.58, 4.08, 39.68], [5.8, 1.69, 39.68], [5.85, 2.92, 39.68], [5.75, 0.47, 39.68], [4.74, 4.08, 37.81], [2.64, 1.69, 37.81], [2.69, 2.92, 37.81], [2.59, 0.47, 37.81], [1.58, 4.08, 35.95], [5.8, 1.69, 35.94], [5.85, 2.92, 35.95], [5.75, 0.47, 35.94], [4.74, 4.08, 34.08], [2.64, 1.69, 34.08], [2.69, 2.92, 34.08], [2.59, 0.47, 34.08], [1.55, 4.04, 32.21], [5.7, 1.72, 32.19], [5.7, 2.94, 32.12], [5.71, 0.5, 32.25], [4.65, 4.17, 30.27], [2.55, 1.92, 30.19], [2.48, 3.14, 30.08], [2.62, 0.7, 30.34], [3.5, 13.67, 28.54], [5.6, 1.97, 28.12], [5.57, 3.21, 28.06], [5.62, 0.74, 28.12], [2.64, 8.87, 45.13], [0.55, 6.47, 45.33], [0.7, 7.68, 45.31], [0.39, 5.25, 45.32], [5.8, 8.86, 43.53], [3.69, 6.47, 43.38], [3.69, 7.69, 43.39], [3.7, 5.25, 43.39], [2.64, 8.86, 41.51], [0.53, 6.47, 41.59], [0.52, 7.69, 41.59], [0.55, 5.24, 41.58], [5.8, 8.86, 39.68], [3.7, 6.47, 39.68], [3.74, 7.69, 39.68], [3.64, 5.24, 39.68], [2.64, 8.86, 37.81], [0.54, 6.47, 37.81], [0.58, 7.69, 37.81], [0.49, 5.24, 37.81], [5.8, 8.86, 35.95], [3.7, 6.47, 35.94], [3.74, 7.69, 35.95], [3.64, 5.24, 35.94], [2.64, 8.86, 34.08], [0.54, 6.47, 34.08], [0.58, 7.69, 34.08], [0.49, 5.24, 34.08], [5.89, 8.98, 32.27], [3.76, 6.44, 32.3], [3.88, 7.66, 32.35], [3.63, 5.22, 32.26], [2.84, 8.7, 30.48], [0.53, 6.52, 30.57], [0.66, 7.73, 30.55], [0.41, 5.31, 30.53], [1.54, 5.01, 28.42], [4.63, 6.45, 28.48], [5.66, 6.73, 27.85], [3.65, 6.17, 29.15], [0.54, 13.64, 45.13], [4.76, 11.24, 45.33], [4.91, 12.46, 45.31], [4.6, 10.03, 45.32], [3.7, 13.63, 43.53], [1.59, 11.25, 43.38], [1.59, 12.47, 43.39], [1.59, 10.03, 43.39], [0.54, 13.63, 41.51], [4.74, 11.24, 41.59], [4.73, 12.47, 41.59], [4.76, 10.02, 41.58], [3.69, 13.63, 39.68], [1.59, 11.24, 39.68], [1.64, 12.46, 39.68], [1.54, 10.02, 39.68], [0.53, 13.63, 37.81], [4.75, 11.24, 37.81], [4.79, 12.46, 37.81], [4.7, 10.02, 37.81], [3.69, 13.63, 35.95], [1.59, 11.24, 35.94], [1.64, 12.46, 35.95], [1.54, 10.02, 35.94], [0.53, 13.63, 34.08], [4.75, 11.24, 34.08], [4.79, 12.46, 34.08], [4.7, 10.02, 34.08], [3.63, 13.64, 32.19], [1.62, 11.3, 32.18], [1.49, 12.52, 32.11], [1.74, 10.08, 32.27], [0.42, 13.86, 30.28], [4.76, 11.24, 30.23], [4.67, 12.46, 30.26], [4.87, 10.01, 30.21], [-0.06, 8.91, 28.62], [1.59, 11.34, 28.96], [1.45, 12.54, 28.74], [1.74, 10.14, 29.12]], "largest_force_eV_per_A": 0.022}, "notes_on_the_results": {"warnings": ["The joined cell has rearranged, moving an atom of N in CaCN₂ by 2.2 Å, and another search could end elsewhere."]}, "run_times": ["structure search with the learned potential PET-MAD and D3 (264 atoms): 737 s on 16 vCPUs (Intel Xeon).", "r²SCAN+rVV10 potentials and edges of a bulk crystal in our DFT code (12 atoms): 6 s on 16 vCPUs (AMD EPYC).", "HSE06 band edges of a bulk crystal in our DFT code (12 atoms): 31 s on 16 vCPUs (AMD EPYC).", "r²SCAN+rVV10 potentials and edges of a bulk crystal in our DFT code (4 atoms): 5 s on 16 vCPUs (AMD EPYC).", "HSE06 band edges of a bulk crystal in our DFT code (4 atoms): 8 s on 16 vCPUs (Intel Xeon).", "r²SCAN+rVV10 relaxation of a slab in our DFT code, 3 runs (144 to 264 atoms): 1,616 to 18,789 s each on 16 vCPUs (AMD EPYC, Intel Xeon).", "r²SCAN+rVV10 single point of a slab in our DFT code, 2 runs (144 to 264 atoms): 361 to 7,053 s each on 16 vCPUs (AMD EPYC, Intel Xeon).", "r²SCAN+rVV10 relaxation of a slab in our DFT code (120 atoms): 123 s on 16 vCPUs (AMD EPYC).", "r²SCAN+rVV10 single point of a slab in our DFT code (120 atoms): 51 s on 16 vCPUs (AMD EPYC)."]}